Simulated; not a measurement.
{"reaction": "InHCl2 + BH3 → InH2Cl + BH2Cl", "what": "Exchange of ligands in the gas: Cl on In changes places with H on the B of BH3.", "about": "One reaction of two uncharged molecules in the gas. The first is a precursor for atomic layer or chemical vapour deposition, a fragment of one or the product of its earlier exchanges, and the other a co-reactant, etchant, by-product or radical that it may meet. Such reactions run where doses overlap, and are only analogues of those on a surface. The reaction was listed by rule, so the same pair may react faster in another way, and its molecules may never have been made. Each is taken as a monomer, though some, such as BH3 and many of Al's, dimerise. Formulas show which atoms are joined, and no multiple bonds.", "method": {"program": "PySCF 2.15.1, in Gaussian basis sets with density fitting. Elements beyond Kr have scalar-relativistic core potentials, and lighter ones no relativity.", "search": "The learned potential OrbMol-v2 searched each molecule's shapes, conformers and spins. It sought the path from random guesses with the bonds half made, and by drawing the free molecules together, and followed each saddle down on both sides. Isomers of one complex are taken to interconvert freely.", "structures": "The lowest few forms of each molecule and the lowest path's saddles were relaxed in ωB97X-D3(BJ), in def2-TZVP with def2-SVP on C and H. So were that path's intermediates, and the reactants' complex and the deepest one where the potential binds them by over 34 kJ/mol, in one whole spin. That functional also gave the harmonic vibrations (by finite differences), the dipoles, the Mayer bond orders and the Hirshfeld charges, whose free atoms are spherical, spin-restricted Hartree–Fock ones.", "energies": "Single points on those structures in def2-TZVPD, with no counterpoise correction. ωB97M-V is the main method, and each molecule has the spin that is lowest in it. Open shells are unrestricted, and so is a singlet saddle, pair's complex or molecule with a partly filled d shell, where ωB97X-D3(BJ) finds that lower. Those states were tested for stability only in that functional, from which the others start. The d⁰ molecules of Cr, Ru and Os were tested too, unless a doubt says otherwise, but are taken as open shells only where all four functionals prefer that by 8 kJ/mol or more, since exact exchange favours it. Other singlet molecules are restricted and untested. r²SCAN has no exact exchange, and usually puts barriers too low. Spin–orbit coupling is left out, but for the levels of free O, OH and halogen atoms, which are from separate first-order PBE0 runs in our DFT code.", "CCSD(T)": "On restricted Hartree–Fock orbitals with a frozen core, in def2-TZVPP, plus MP2's change on going to def2-QZVPP. It isn't extrapolated to a complete basis. Transition metals' outer s and p shells, and the d shells of Ga to Br and In to I, are correlated in these valence bases with no counterpoise correction, which overbinds their saddles and complexes (by up to 26 kJ/mol, or 39%, in a few tests in MP2).", "thermal_terms": "Ideal gases at 1 bar, of rigid rotors with unscaled harmonic vibrations, each in one conformer. The entropy of modes under about 100 cm⁻¹ is damped by Grimme's formula. All the methods share these terms.", "rates": "Transition-state theory from the free reactants over each saddle, with Eckart's tunnelling. That is in series with their meeting, as hard spheres 5 Å across, and with the products' parting, by detailed balance with such a meeting (or for a single product, with its falling apart at kT/h). They're forward rates, in the limit of high pressure, with any complex in a steady state. An error of 10 kJ/mol changes one eightfold at 300 °C. The shared entropies' error can be tenfold too, and isn't in the spread."}, "known_errors": ["Against measurements on small molecules, ωB97M-V missed three of our five marks. Its reaction enthalpies are off by 7 kJ/mol on average (8%) in 27 cases with no transition metal, which passed, and by 20 (24%) in 14 with one, which missed. Its 16 rates of abstraction are off threefold on average, which passed. Its 12 other rates are off twentyfold, and their changes between like cases by 106%, which missed. The worst are its only two of transition metals: Ti(NMe2)4 with NH3 is ten million times too slow, for no known reason, and Fe(CO)4 with H2, which changes spin, 20,000 times too fast. Its 20 activation energies are off by 7 kJ/mol (42%), which missed. In that order CCSD(T), which lacks that Ti case, is off by 6%, 16%, elevenfold, eightfold and 21%. Four more cases have no calculated rate. Nearly all the rates are of silanes and germanes, and none is of Mo, W, Ru, Rh or Ir, nor of an exchange between centres, a silylation, an addition to an oxo or a transfer of O.", "In 47 random cases with a rate, most of them small, a separate search from other random starts gave one over ten times higher in 1 (2%), by 300,000 times, and over ten times lower in 2.", "DFT refines only the potential's lowest saddle for a stage, unless that fails. "], "molecules": {"InHCl2": {"spin": "singlet", "reacting_bonds": ["In–Cl 2.30 Å, order 1.02"], "charges_e": ["In +0.62"], "dipole_D": 2.61, "symmetry_number": 2}, "BH3": {"spin": "singlet", "reacting_bonds": ["B–H 1.20 Å, order 0.98"], "charges_e": ["B +0.18"], "dipole_D": 0.0, "symmetry_number": 6}, "InH2Cl": {"spin": "singlet", "reacting_bonds": ["In–H 1.70 Å, order 0.95"], "charges_e": ["In +0.55"], "dipole_D": 2.86, "symmetry_number": 2}, "BH2Cl": {"spin": "singlet", "reacting_bonds": ["B–Cl 1.74 Å, order 1.32"], "charges_e": ["B +0.17"], "dipole_D": 0.64, "symmetry_number": 2}}, "reaction_enthalpy_at_298_K_kJ_mol": {"ωB97M-V": 6.8, "PW6B95-D3(BJ)": 6.7, "PBE0-D3(BJ)": 4.2, "r²SCAN-D4": 5.7, "CCSD(T)": 12.2, "range": "8.0 kJ/mol, of values near zero", "signs": "agree"}, "of_which_zero_point_kJ_mol": -0.8, "reaction_entropy_at_298_K_J_mol_K": 10.2, "ωB97M-V_reaction_free_energy_at_1_bar_kJ_mol": {"100 °C": 2.9, "200 °C": 1.8, "300 °C": 0.7, "400 °C": -0.5}, "paths": [{"whole_spin": "singlet", "tries": 64, "path": "The lowest found. A lower one may exist.", "stages": [{"no_barrier": "On the potential the free reactants can fall together into the products' complex with no barrier. ωB97X-D3(BJ) single points at 22 places on that approach, from +0 to -87 kJ/mol over those molecules in their lowest spins, show none over 4 kJ/mol, though one between two of them wouldn't show, and that functional and basis tend to bind more than ωB97M-V does."}], "lowest_complexes_found": [{"what": "the reactants' complex", "enthalpy_over_the_free_reactants_at_298_K_kJ_mol": {"ωB97M-V": -92.0, "PW6B95-D3(BJ)": -102.5, "PBE0-D3(BJ)": -110.6, "r²SCAN-D4": -109.5, "range": "18.6 kJ/mol, 18% of their mean size", "signs": "agree"}, "entropy_at_298_K_J_mol_K": -142.2, "parting": ["In–Cl 2.29 Å, order 1.05", "B–H 1.29 Å, order 0.59"], "forming": ["In–H 1.94 Å, order 0.35", "B–Cl 3.99 Å, order 0.00"], "other_bonds_between_the_two": ["In–B 2.32 Å, order 0.40", "H–B 1.29 Å, order 0.59"], "charge_on_the_first_reactants_atoms_e": 0.2}]}], "rates": {"no_saddle": "The methods enter only by the reaction's free energy, so their agreement says nothing of the rate's error.", "°C": [100, 200, 300, 400], "log10_rate_constant_cm3_per_molecule_and_s": {"ωB97M-V": [-9.9, -9.7, -9.6, -9.5], "PW6B95-D3(BJ)": [-9.9, -9.7, -9.6, -9.5], "PBE0-D3(BJ)": [-9.7, -9.5, -9.4, -9.4], "r²SCAN-D4": [-9.8, -9.6, -9.5, -9.4], "CCSD(T)": [-10.6, -10.2, -10.0, -9.8], "range": [0.9, 0.7, 0.6, 0.4]}, "ωB97M-V_log10_chance_per_collision": [-0.7, -0.6, -0.5, -0.4], "ωB97M-V_limited_at_300_°C_by": "the products' parting, so this is only a ceiling, and the need to line up can make the real rate far lower"}, "run_times": ["search over shapes, conformers and spins, with the learned potential OrbMol-v2, 4 runs (4 atoms): 9 to 15 s each on 4 vCPUs (AMD EPYC, Intel Xeon).", "ωB97X-D3(BJ) relaxations and vibrations, and single points in four functionals, in PySCF, 4 runs (4 atoms): 14 to 68 s each on 4 vCPUs (AMD EPYC, Intel Xeon).", "search for a reaction's path, with the learned potential OrbMol-v2 (8 atoms): 141 s on 16 vCPUs (AMD EPYC).", "ωB97X-D3(BJ) single points along a path, in PySCF (8 atoms): 143 s on 8 vCPUs (Intel Xeon).", "ωB97X-D3(BJ) relaxation of a complex, its vibrations, and single points in four functionals, in PySCF (8 atoms): 233 s on 8 vCPUs (Intel Xeon).", "CCSD(T) in a triple-zeta basis, and MP2 in that and a quadruple-zeta one, in PySCF, 4 runs (4 atoms): 5 to 58 s each on 4 vCPUs (AMD EPYC, Intel Xeon)."]}